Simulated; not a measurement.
{"material": "amorphous Si₄₇Y₃₈Mg₁₅ oxide", "family": "silicate, aluminate and oxynitride glasses", "design": {"Al": 0, "Mg": 15, "Sr": 0, "La": 0, "Y": 38, "Sc": 0, "Ta": 0, "Ti": 0, "nitrogen": 0}, "nominal_atomic_percent": {"Si": 17.67, "Y": 14.29, "Mg": 5.64, "O": 62.41}, "method": "One small cell of this glass, which a learned potential quenched from the melt. r²SCAN in the DFT code relaxed the atoms without spin, in a cell whose volume the potential had set, and HSE06 was run on the result. A gap lies between a cell's highest filled and lowest empty levels at Γ, so tail and defect states count. The formation energy is from the elements' crystals and O₂ and N₂ molecules, with no correction. The quench is many orders of magnitude faster than any real melt's, and the glass has no hydrogen or pores, so a deposited film may be denser or lighter. This composition may crystallise or unmix when it is really melted.", "check_against_measurements": "None of these values has been checked against measurements.", "atoms_in_the_cell": {"Mg": 5, "O": 48, "Si": 14, "Y": 10}, "shows_crystalline_order": false, "formation_energy_ev_per_atom": -3.255, "r2scan_gap_ev": 4.912, "hse06_gap_ev": 5.949, "relaxation": {"converged": true, "steps": 11, "energy_change_ev": -0.124, "largest_force_left_ev_per_angstrom": 0.019}, "structure_from_the_learned_potential": {"cubic_cell_side_angstrom": 10.04, "positions_angstrom": {"Mg": [[8.78, 4.285, 2.813], [0.821, 2.203, 3.645], [4.982, 4.232, 0.513], [5.247, 8.276, 4.837], [8.493, 9.026, 9.608]], "O": [[3.926, 7.77, 3.047], [7.9, 3.666, 4.77], [7.951, 5.919, 3.73], [8.283, 7.291, 1.605], [1.237, 5.229, 1.638], [7.067, 0.06, 8.506], [0.386, 8.519, 9.695], [5.197, 7.999, 8.875], [3.046, 8.988, 9.867], [5.208, 0.181, 4.091], [2.731, 2.11, 3.558], [1.092, 5.397, 8.996], [5.467, 9.642, 1.275], [0.247, 2.474, 8.695], [0.81, 1.675, 5.65], [8.355, 4.687, 0.846], [2.252, 3.319, 0.173], [7.684, 3.314, 7.759], [1.375, 0.862, 0.451], [3.673, 9.718, 6.691], [0.488, 4.229, 3.885], [1.553, 6.739, 3.755], [9.119, 2.565, 2.054], [5.382, 1.982, 7.07], [9.102, 8.196, 4.127], [6.455, 8.477, 6.404], [2.24, 9.053, 4.618], [2.258, 3.881, 6.449], [4.646, 3.167, 4.839], [3.463, 5.593, 0.335], [1.664, 8.73, 1.995], [3.819, 7.239, 5.892], [8.906, 5.578, 6.364], [3.118, 4.732, 3.59], [6.114, 5.963, 0.577], [8.57, 0.49, 0.764], [8.111, 6.864, 9.173], [6.265, 5.731, 5.682], [8.907, 8.78, 7.345], [6.596, 8.272, 3.263], [7.286, 0.853, 2.95], [2.805, 1.534, 8.34], [9.909, 0.523, 3.302], [4.894, 3.282, 2.187], [7.957, 0.625, 5.938], [1.393, 8.189, 6.777], [5.231, 4.583, 7.841], [5.995, 2.769, 9.594]], "Si": [[7.497, 9.549, 7.034], [1.989, 4.939, 0.196], [1.584, 5.22, 3.223], [6.035, 9.803, 2.753], [8.799, 0.989, 2.265], [7.725, 6.131, 0.564], [2.812, 8.495, 6.127], [7.745, 5.23, 5.255], [6.064, 3.16, 7.994], [1.582, 9.268, 0.438], [8.058, 7.488, 3.219], [2.373, 8.083, 3.282], [1.682, 2.031, 9.378], [3.858, 3.224, 3.368]], "Y": [[8.329, 2.608, 9.852], [0.081, 3.503, 6.646], [6.513, 1.916, 4.97], [6.309, 6.654, 7.795], [3.976, 5.035, 5.923], [3.046, 1.786, 6.085], [4.719, 0.104, 8.765], [10.001, 9.631, 5.396], [0.077, 7.013, 8.012], [4.466, 7.56, 0.818]]}}, "structure_relaxed_by_dft": {"cubic_cell_side_angstrom": 10.04, "positions_angstrom": {"Mg": [[8.804, 4.279, 2.746], [0.861, 2.22, 3.714], [5.026, 4.213, 0.616], [5.338, 8.107, 4.806], [8.469, 8.963, 9.662]], "O": [[3.923, 7.706, 3.054], [7.798, 3.714, 4.73], [8.044, 5.924, 3.63], [8.32, 7.324, 1.519], [1.277, 5.389, 1.615], [7.109, 0.125, 8.545], [0.38, 8.46, 9.701], [5.257, 8.004, 8.893], [3.034, 8.925, 9.855], [5.216, 0.108, 4.105], [2.749, 2.088, 3.673], [1.101, 5.368, 8.966], [5.468, 9.604, 1.276], [0.234, 2.415, 8.718], [0.788, 1.7, 5.724], [8.409, 4.685, 0.787], [2.095, 3.293, 0.329], [7.736, 3.272, 7.737], [1.358, 0.795, 0.467], [3.598, 9.785, 6.762], [0.494, 4.211, 3.796], [1.566, 6.724, 3.835], [9.011, 2.546, 2.017], [5.428, 1.978, 7.064], [9.106, 8.237, 4.065], [6.401, 8.621, 6.434], [2.26, 9.073, 4.618], [2.209, 3.948, 6.472], [4.632, 3.206, 4.896], [3.5, 5.489, 0.265], [1.656, 8.668, 2.005], [3.842, 7.298, 5.948], [8.807, 5.603, 6.338], [3.113, 4.714, 3.548], [6.138, 5.934, 0.655], [8.596, 0.414, 0.805], [8.086, 6.83, 9.125], [6.25, 5.964, 5.473], [8.871, 8.752, 7.324], [6.617, 8.218, 3.217], [7.283, 0.795, 2.973], [2.852, 1.628, 8.452], [9.907, 0.598, 3.359], [4.908, 3.197, 2.247], [7.985, 0.675, 5.961], [1.393, 8.193, 6.773], [5.336, 4.619, 7.64], [5.989, 2.861, 9.551]], "Si": [[7.511, 9.618, 7.065], [1.981, 4.921, 0.197], [1.588, 5.24, 3.198], [6.023, 9.758, 2.756], [8.789, 0.974, 2.292], [7.74, 6.115, 0.527], [2.815, 8.542, 6.135], [7.706, 5.294, 5.161], [6.105, 3.19, 7.947], [1.581, 9.211, 0.45], [8.1, 7.498, 3.136], [2.379, 8.063, 3.311], [1.657, 2.011, 9.457], [3.859, 3.206, 3.417]], "Y": [[8.286, 2.51, 9.842], [0.003, 3.482, 6.738], [6.479, 1.883, 4.947], [6.35, 6.728, 7.688], [3.916, 5.085, 5.898], [3.015, 1.87, 6.155], [4.71, 0.082, 8.773], [9.993, 9.636, 5.407], [0.088, 7.002, 8.006], [4.472, 7.504, 0.811]]}}, "run_times": ["a learned potential's quench at 7 K/ps in LAMMPS, 4 melts to a run, 4 runs (399 to 402 atoms): 3,984 to 4,621 s each on 4 vCPUs (AMD EPYC).", "a learned potential's quench of 6 small cells in LAMMPS (80 atoms): 334 s on 4 vCPUs (AMD EPYC).", "r²SCAN relaxation, 6 runs (77 to 82 atoms): 17 to 51 s each on 16 vCPUs (AMD EPYC, Intel Xeon).", "r²SCAN single point, 6 runs (77 to 82 atoms): 5 to 11 s each on 16 vCPUs (AMD EPYC, Intel Xeon).", "HSE06 single point, 6 runs (77 to 82 atoms): 15 to 22 s each on 16 vCPUs (AMD EPYC, Intel Xeon)."]}